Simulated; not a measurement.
{"series": "Selective deposition: Ti(NMe₂)₄ [tetrakis(dimethylamido)titanium] on a layer of AcOH [acetic acid] on each surface", "what_changes": "the surface", "about": "These values are gathered from the members' own records, and the series may have further members that aren't given here. A pair of members is compared in the methods that have both. The methods disagree on it if two put it in opposite orders, each by more than any stated margin, and it's otherwise too close to tell if one is within that margin. Signs are counted likewise. A percentage is null where the mean size is within the margin. Agreement between methods doesn't show that they're right.", "quantities": [{"quantity": "the whole precursor's adsorption energy on the full layer, in eV", "methods_and_checks": ["Plane-wave PAW DFT on slabs in the DFT code. Learned potentials proposed the structures, r²SCAN+rVV10 converged them, and any other method is a single point on those. Energies have no zero-point terms. Each member has the fastest of its searched reactions, by transition-state theory at 250 °C and 10 Pa, so the sort can change along the series. A product can fall back until its by-product leaves, or until a further step uses it up, which is assumed to take a second. An H atom that splits off an arriving molecule on a metal is assumed not to return. The layer is one packing in a small periodic cell, on an ideal slab, and a missing molecule repeats in every cell. A real layer has a range of gaps, and boundaries and dirt, and can spread aside to make room. A co-reactant can also change it, as by hydrolysing a silane's remaining ligands. So these numbers don't say whether a real film grows. No barrier in a layer has been checked against a measurement. Forty cases on layers were searched again, from another seed and with twice the effort. In r²SCAN+rVV10, 76 bound states moved by 0.06 eV on average (5% of the binding), and three were lower by 0.2 to 0.9 eV. 126 reactions' tops moved by 0.15 eV (13% of their mean distance from the gas's level): 12 were lower by 0.2 to 1.3 eV, and 14 higher by 0.2 to 1.0. So the fastest rate at 250 °C moved over a hundredfold on 17 of 75 faces. Both searches share their potentials and their rules for sites, and can miss the same path. These are calculated steps on ideal slabs, and no forecast of whether or where a film grows, even where the methods agree. A rule that we built on such steps called 22 of 50 published cases of selective deposition rightly (44%), where always saying “no selectivity” gets 25."], "members": [{"member": "amorphous SiO₂ with 4.1 OH per nm²", "r²SCAN+rVV10": -0.73, "rev-vdW-DF2": -0.62, "optB88-vdW": -0.98, "HSE06-D3(BJ)": -0.75, "ωB97M-V": -0.82}, {"member": "amorphous Si₃N₄ with 4.3 NH₂ and 4.3 NH per nm²", "r²SCAN+rVV10": -0.87, "rev-vdW-DF2": -0.73, "optB88-vdW": -1.12, "HSE06-D3(BJ)": -0.84, "ωB97M-V": -0.99}, {"member": "amorphous TiO₂ with 4.1 OH per nm²", "r²SCAN+rVV10": -0.96, "rev-vdW-DF2": -0.85, "optB88-vdW": -1.25, "HSE06-D3(BJ)": -1.1}, {"member": "bare Ru(0001)", "r²SCAN+rVV10": -0.56, "rev-vdW-DF2": -0.47, "optB88-vdW": -0.75}], "agreement": {"margin": 0.1, "all methods": {"on_each_member's_sign": {"agree": 4, "disagree": 0}, "on_each_pair's_order": {"agree": 4, "disagree": 0, "too_close_to_tell": 2}}, "rev-vdW-DF2 against r²SCAN+rVV10": {"on_each_member's_sign": {"agree": 4, "disagree": 0}, "on_each_pair's_order": {"agree": 5, "disagree": 0, "too_close_to_tell": 1}, "mean_difference": 0.113, "mean_absolute_difference_as_percent_of_the_mean_size": 14.4, "mean_absolute_difference_in_changes_between_members_as_percent_of_their_mean_size": 11.2}, "optB88-vdW against r²SCAN+rVV10": {"on_each_member's_sign": {"agree": 4, "disagree": 0}, "on_each_pair's_order": {"agree": 5, "disagree": 0, "too_close_to_tell": 1}, "mean_difference": -0.245, "mean_absolute_difference_as_percent_of_the_mean_size": 31.4, "mean_absolute_difference_in_changes_between_members_as_percent_of_their_mean_size": 22.4}, "HSE06-D3(BJ) against r²SCAN+rVV10": {"on_each_member's_sign": {"agree": 3, "disagree": 0}, "on_each_pair's_order": {"agree": 1, "disagree": 0, "too_close_to_tell": 2}, "mean_difference": -0.0433, "mean_absolute_difference_as_percent_of_the_mean_size": 7.4, "mean_absolute_difference_in_changes_between_members_as_percent_of_their_mean_size": 73.9}, "ωB97M-V against r²SCAN+rVV10": {"on_each_member's_sign": {"agree": 2, "disagree": 0}, "on_each_pair's_order": {"agree": 1, "disagree": 0}, "mean_difference": -0.105, "mean_absolute_difference_as_percent_of_the_mean_size": 13.1, "mean_absolute_difference_in_changes_between_members_as_percent_of_their_mean_size": 21.4}}}, {"quantity": "the energy of the fastest reaction's top on the full layer, from the reactants, in eV", "methods_and_checks": ["Plane-wave PAW DFT on slabs in the DFT code. Learned potentials proposed the structures, r²SCAN+rVV10 converged them, and any other method is a single point on those. Energies have no zero-point terms. Each member has the fastest of its searched reactions, by transition-state theory at 250 °C and 10 Pa, so the sort can change along the series. A product can fall back until its by-product leaves, or until a further step uses it up, which is assumed to take a second. An H atom that splits off an arriving molecule on a metal is assumed not to return. The layer is one packing in a small periodic cell, on an ideal slab, and a missing molecule repeats in every cell. A real layer has a range of gaps, and boundaries and dirt, and can spread aside to make room. A co-reactant can also change it, as by hydrolysing a silane's remaining ligands. So these numbers don't say whether a real film grows. No barrier in a layer has been checked against a measurement. Forty cases on layers were searched again, from another seed and with twice the effort. In r²SCAN+rVV10, 76 bound states moved by 0.06 eV on average (5% of the binding), and three were lower by 0.2 to 0.9 eV. 126 reactions' tops moved by 0.15 eV (13% of their mean distance from the gas's level): 12 were lower by 0.2 to 1.3 eV, and 14 higher by 0.2 to 1.0. So the fastest rate at 250 °C moved over a hundredfold on 17 of 75 faces. Both searches share their potentials and their rules for sites, and can miss the same path. These are calculated steps on ideal slabs, and no forecast of whether or where a film grows, even where the methods agree. A rule that we built on such steps called 22 of 50 published cases of selective deposition rightly (44%), where always saying “no selectivity” gets 25."], "members": [{"member": "amorphous SiO₂ with 4.1 OH per nm²", "note": "[C₂H₃O₂]* + Ti(NMe₂)₄ → NMe₂* + [C₂H₃O₂]Ti(NMe₂)₃, where the inhibitor's group is in square brackets. Its top is a constrained structure, and no saddle.", "r²SCAN+rVV10": -0.07, "rev-vdW-DF2": 0.17, "optB88-vdW": -0.25, "HSE06-D3(BJ)": 0.09, "ωB97M-V": -0.16}, {"member": "amorphous Si₃N₄ with 4.3 NH₂ and 4.3 NH per nm²", "note": "N–H* + Ti(NMe₂)₄ → N–Ti(NMe₂)₃* + HNMe₂.", "r²SCAN+rVV10": 0.58, "rev-vdW-DF2": 0.81, "optB88-vdW": 0.45, "HSE06-D3(BJ)": 0.82, "ωB97M-V": 0.66}, {"member": "bare Ru(0001)", "note": "Ti(NMe₂)₄ → C₈H₂₃N₄Ti* + H*, by C–H scission. Its top is a constrained structure, and no saddle. Somewhere on its path inhibitors have moved across the face, with no barrier calculated for that.", "r²SCAN+rVV10": 3.35, "rev-vdW-DF2": 3.83, "optB88-vdW": 3.62}], "agreement": {"margin": 0.1, "all methods": {"on_each_member's_sign": {"agree": 2, "disagree": 1}, "on_each_pair's_order": {"agree": 3, "disagree": 0}}, "rev-vdW-DF2 against r²SCAN+rVV10": {"on_each_member's_sign": {"agree": 2, "disagree": 0, "too_close_to_tell": 1}, "on_each_pair's_order": {"agree": 3, "disagree": 0}, "mean_difference": 0.317, "mean_absolute_difference_as_percent_of_the_mean_size": 23.8, "mean_absolute_difference_in_changes_between_members_as_percent_of_their_mean_size": 7.3}, "optB88-vdW against r²SCAN+rVV10": {"on_each_member's_sign": {"agree": 2, "disagree": 0, "too_close_to_tell": 1}, "on_each_pair's_order": {"agree": 3, "disagree": 0}, "mean_difference": -0.0133, "mean_absolute_difference_as_percent_of_the_mean_size": 14.5, "mean_absolute_difference_in_changes_between_members_as_percent_of_their_mean_size": 13.2}, "HSE06-D3(BJ) against r²SCAN+rVV10": {"on_each_member's_sign": {"agree": 1, "disagree": 0, "too_close_to_tell": 1}, "on_each_pair's_order": {"agree": 1, "disagree": 0}, "mean_difference": 0.2, "mean_absolute_difference_as_percent_of_the_mean_size": 61.5, "mean_absolute_difference_in_changes_between_members_as_percent_of_their_mean_size": 12.3}, "ωB97M-V against r²SCAN+rVV10": {"on_each_member's_sign": {"agree": 1, "disagree": 0, "too_close_to_tell": 1}, "on_each_pair's_order": {"agree": 1, "disagree": 0}, "mean_difference": -0.005, "mean_absolute_difference_as_percent_of_the_mean_size": 26.2, "mean_absolute_difference_in_changes_between_members_as_percent_of_their_mean_size": 26.2}}}, {"quantity": "the whole precursor's adsorption energy on the layer with one molecule missing, in eV", "methods_and_checks": ["Plane-wave PAW DFT on slabs in the DFT code. Learned potentials proposed the structures, r²SCAN+rVV10 converged them, and any other method is a single point on those. Energies have no zero-point terms. Each member has the fastest of its searched reactions, by transition-state theory at 250 °C and 10 Pa, so the sort can change along the series. A product can fall back until its by-product leaves, or until a further step uses it up, which is assumed to take a second. An H atom that splits off an arriving molecule on a metal is assumed not to return. The layer is one packing in a small periodic cell, on an ideal slab, and a missing molecule repeats in every cell. A real layer has a range of gaps, and boundaries and dirt, and can spread aside to make room. A co-reactant can also change it, as by hydrolysing a silane's remaining ligands. So these numbers don't say whether a real film grows. No barrier in a layer has been checked against a measurement. Forty cases on layers were searched again, from another seed and with twice the effort. In r²SCAN+rVV10, 76 bound states moved by 0.06 eV on average (5% of the binding), and three were lower by 0.2 to 0.9 eV. 126 reactions' tops moved by 0.15 eV (13% of their mean distance from the gas's level): 12 were lower by 0.2 to 1.3 eV, and 14 higher by 0.2 to 1.0. So the fastest rate at 250 °C moved over a hundredfold on 17 of 75 faces. Both searches share their potentials and their rules for sites, and can miss the same path. These are calculated steps on ideal slabs, and no forecast of whether or where a film grows, even where the methods agree. A rule that we built on such steps called 22 of 50 published cases of selective deposition rightly (44%), where always saying “no selectivity” gets 25."], "members": [{"member": "amorphous SiO₂ with 4.1 OH per nm²", "r²SCAN+rVV10": -0.81, "rev-vdW-DF2": -0.71, "optB88-vdW": -1.09, "HSE06-D3(BJ)": -0.86, "ωB97M-V": -0.88}, {"member": "amorphous Si₃N₄ with 4.3 NH₂ and 4.3 NH per nm²", "r²SCAN+rVV10": -0.88, "rev-vdW-DF2": -0.7, "optB88-vdW": -1.08, "HSE06-D3(BJ)": -0.88, "ωB97M-V": -1.01}, {"member": "amorphous TiO₂ with 4.1 OH per nm²", "r²SCAN+rVV10": -0.82, "rev-vdW-DF2": -0.74, "optB88-vdW": -1.1, "HSE06-D3(BJ)": -1.02}, {"member": "bare Ru(0001)", "r²SCAN+rVV10": -0.58, "rev-vdW-DF2": -0.49, "optB88-vdW": -0.76}], "agreement": {"margin": 0.1, "all methods": {"on_each_member's_sign": {"agree": 4, "disagree": 0}, "on_each_pair's_order": {"agree": 3, "disagree": 0, "too_close_to_tell": 3}}, "rev-vdW-DF2 against r²SCAN+rVV10": {"on_each_member's_sign": {"agree": 4, "disagree": 0}, "on_each_pair's_order": {"agree": 3, "disagree": 0, "too_close_to_tell": 3}, "mean_difference": 0.113, "mean_absolute_difference_as_percent_of_the_mean_size": 14.6, "mean_absolute_difference_in_changes_between_members_as_percent_of_their_mean_size": 34.1}, "optB88-vdW against r²SCAN+rVV10": {"on_each_member's_sign": {"agree": 4, "disagree": 0}, "on_each_pair's_order": {"agree": 3, "disagree": 0, "too_close_to_tell": 3}, "mean_difference": -0.235, "mean_absolute_difference_as_percent_of_the_mean_size": 30.4, "mean_absolute_difference_in_changes_between_members_as_percent_of_their_mean_size": 41.8}, "HSE06-D3(BJ) against r²SCAN+rVV10": {"on_each_member's_sign": {"agree": 3, "disagree": 0}, "on_each_pair's_order": {"agree": 0, "disagree": 0, "too_close_to_tell": 3}, "mean_difference": -0.0833, "mean_absolute_difference_as_percent_of_the_mean_size": 10.0, "mean_absolute_difference_in_changes_between_members_as_percent_of_their_mean_size": null}, "ωB97M-V against r²SCAN+rVV10": {"on_each_member's_sign": {"agree": 2, "disagree": 0}, "on_each_pair's_order": {"agree": 0, "disagree": 0, "too_close_to_tell": 1}, "mean_difference": -0.1, "mean_absolute_difference_as_percent_of_the_mean_size": 11.8, "mean_absolute_difference_in_changes_between_members_as_percent_of_their_mean_size": null}}}, {"quantity": "the energy of the fastest reaction's top on the layer with one molecule missing, from the reactants, in eV", "methods_and_checks": ["Plane-wave PAW DFT on slabs in the DFT code. Learned potentials proposed the structures, r²SCAN+rVV10 converged them, and any other method is a single point on those. Energies have no zero-point terms. Each member has the fastest of its searched reactions, by transition-state theory at 250 °C and 10 Pa, so the sort can change along the series. A product can fall back until its by-product leaves, or until a further step uses it up, which is assumed to take a second. An H atom that splits off an arriving molecule on a metal is assumed not to return. The layer is one packing in a small periodic cell, on an ideal slab, and a missing molecule repeats in every cell. A real layer has a range of gaps, and boundaries and dirt, and can spread aside to make room. A co-reactant can also change it, as by hydrolysing a silane's remaining ligands. So these numbers don't say whether a real film grows. No barrier in a layer has been checked against a measurement. Forty cases on layers were searched again, from another seed and with twice the effort. In r²SCAN+rVV10, 76 bound states moved by 0.06 eV on average (5% of the binding), and three were lower by 0.2 to 0.9 eV. 126 reactions' tops moved by 0.15 eV (13% of their mean distance from the gas's level): 12 were lower by 0.2 to 1.3 eV, and 14 higher by 0.2 to 1.0. So the fastest rate at 250 °C moved over a hundredfold on 17 of 75 faces. Both searches share their potentials and their rules for sites, and can miss the same path. These are calculated steps on ideal slabs, and no forecast of whether or where a film grows, even where the methods agree. A rule that we built on such steps called 22 of 50 published cases of selective deposition rightly (44%), where always saying “no selectivity” gets 25."], "members": [{"member": "amorphous SiO₂ with 4.1 OH per nm²", "note": "O–H* + Ti(NMe₂)₄ → O–Ti(NMe₂)₃* + HNMe₂. Its top is a constrained structure, and no saddle.", "r²SCAN+rVV10": -0.77, "rev-vdW-DF2": -0.73, "optB88-vdW": -1.12, "HSE06-D3(BJ)": -0.7, "ωB97M-V": -0.64}, {"member": "amorphous Si₃N₄ with 4.3 NH₂ and 4.3 NH per nm²", "note": "N–H* + Ti(NMe₂)₄ → N–Ti(NMe₂)₃* + HNMe₂. Its top is a constrained structure, and no saddle.", "r²SCAN+rVV10": 0.1, "rev-vdW-DF2": 0.28, "optB88-vdW": -0.14, "HSE06-D3(BJ)": 0.2, "ωB97M-V": 0.04}, {"member": "amorphous TiO₂ with 4.1 OH per nm²", "note": "O–H* + Ti(NMe₂)₄ → O–Ti(NMe₂)₃* + HNMe₂. Its top is a constrained structure, and no saddle.", "r²SCAN+rVV10": -0.84, "rev-vdW-DF2": -0.71, "optB88-vdW": -1.05, "HSE06-D3(BJ)": -0.91}, {"member": "bare Ru(0001)", "note": "Ti(NMe₂)₄ → C₈H₂₃N₄Ti* + H*, by C–H scission. Its product has a TiC₈H₂₃N₄ with no bond to the face or the layer. Whether that would stay wasn't calculated.", "r²SCAN+rVV10": 0.61, "rev-vdW-DF2": 0.97, "optB88-vdW": 0.63}], "agreement": {"margin": 0.1, "all methods": {"on_each_member's_sign": {"agree": 3, "disagree": 1}, "on_each_pair's_order": {"agree": 5, "disagree": 0, "too_close_to_tell": 1}}, "rev-vdW-DF2 against r²SCAN+rVV10": {"on_each_member's_sign": {"agree": 3, "disagree": 0, "too_close_to_tell": 1}, "on_each_pair's_order": {"agree": 5, "disagree": 0, "too_close_to_tell": 1}, "mean_difference": 0.178, "mean_absolute_difference_as_percent_of_the_mean_size": 30.6, "mean_absolute_difference_in_changes_between_members_as_percent_of_their_mean_size": 19.3}, "optB88-vdW against r²SCAN+rVV10": {"on_each_member's_sign": {"agree": 3, "disagree": 0, "too_close_to_tell": 1}, "on_each_pair's_order": {"agree": 5, "disagree": 0, "too_close_to_tell": 1}, "mean_difference": -0.195, "mean_absolute_difference_as_percent_of_the_mean_size": 35.3, "mean_absolute_difference_in_changes_between_members_as_percent_of_their_mean_size": 21.8}, "HSE06-D3(BJ) against r²SCAN+rVV10": {"on_each_member's_sign": {"agree": 2, "disagree": 0, "too_close_to_tell": 1}, "on_each_pair's_order": {"agree": 2, "disagree": 0, "too_close_to_tell": 1}, "mean_difference": 0.0333, "mean_absolute_difference_as_percent_of_the_mean_size": 14.0, "mean_absolute_difference_in_changes_between_members_as_percent_of_their_mean_size": 18.1}, "ωB97M-V against r²SCAN+rVV10": {"on_each_member's_sign": {"agree": 1, "disagree": 0, "too_close_to_tell": 1}, "on_each_pair's_order": {"agree": 1, "disagree": 0}, "mean_difference": 0.035, "mean_absolute_difference_as_percent_of_the_mean_size": 21.8, "mean_absolute_difference_in_changes_between_members_as_percent_of_their_mean_size": 21.8}}}]}